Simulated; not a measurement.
{"material": "I4₁/a SrZnF₄(112) on Pnma PbCl₂(001)", "family": "junctions of semiconductors and insulators", "design": {"substrate": "PbCl2", "film": "SrZnF4", "fit": 1}, "method": "One abrupt interface between two stoichiometric slabs in vacuum, at 0 K, with the film strained to the substrate. Indices are on the axes of each space group's standard setting. Each crystal was relaxed beforehand in r²SCAN+rVV10 in VASP. The learned potential PET-MAD ranked its faces and endings, and with D3 chose the arrangement, and but for magnetic metals and some other magnets set the film's thinning and inner displacements and each slab's far face, which DFT holds as they are. r²SCAN+rVV10 in our DFT code (PAW, 480 eV, dipole correction) relaxed up to 6 Å on each side of the interface, and the same atoms of each slab alone, for up to three pairs of endings. The values are those of the pair with the highest work of separation less the cost of its two cuts, which is the potential's less what the bare slabs gain in DFT. Band edges are those of the unstrained bulk crystals in HSE06, plus any spin–orbit shift, lined up by the atoms' potentials in each slab's middle, and followed to the interface along any field there. The spin–orbit shifts of PbCl₂ are HSE06's own, on that build. They're how far the whole zone's edges move, against the mean potential, when the coupling is turned on. The spin–orbit shifts of SrZnF₄ are from r²SCAN in VASP.", "check_against_measurements": {"summary": "The valence offsets were compared with published measurements on 103 pairs, whatever face was measured, and the conduction offsets on 40, many of them derived from measured gaps. They were 0.91 and 0.93 eV off (root mean square). Half of the valence offsets were within 0.38 eV, but 19 missed by over 1 eV, and the worst by 3.9 eV. Sorted afterwards, those with a face that is said to be made neutral by a partly filled plane, or with a warning of a field, did no better than predicting no change, and those with a gap of over 6 eV were about 1.2 eV off. The work and the dipole are unchecked. About a fifth of the library was added after this comparison: most of its magnets, ordered alloys and semimetals, every crystal of over 24 atoms, and those with Pr, Nd or a noble gas.", "properties": {"valence offset": {"bar": "missed, with a mean error in a change of 0.92 eV, against a bar of 0.35 and 1.76 for predicting no change", "least_change_taken_as_resolved": "0.95 eV"}, "conduction offset": {"bar": "missed, with a mean error in a change of 0.70 eV, against a bar of 0.35 and 1.42 for predicting no change", "least_change_taken_as_resolved": "0.95 eV"}}}, "known_limit": "Our DFT code often warns that a k-mesh, which is shifted off Γ, lacks the crystal's symmetry. For 107 bulk crystals with that warning, the HSE06 gaps were within 0.1 eV of VASP's. Its effect on the slabs is untested.", "warnings": ["Nothing tests how far the two crystals would react in time, or whether this interface could be grown. Other faces, endings or oxygen contents can give very different values."], "caution": "Some of these results are doubtful; see the notes after them.", "substrate": {"formula": "PbCl2", "space_group": "Pnma", "lattice_lengths_A": [7.567, 4.524, 9.055], "face": "(001)", "cells_in_the_ending": 1, "outer_planes_before_relaxing": "Cl, PbCl at 0.7 Å, PbCl at 2.2 Å, Cl at 2.9 Å", "on_the_relaxed_bare_face": "each element's outermost atom lies at a depth of 0.0 Å for Cl and 0.8 Å for Pb", "hse06_gap_eV": 4.14, "r2scan_rvv10_gap_without_spin_orbit_coupling_eV": 4.26, "spin_orbit_coupling_included": true, "bare_ionisation_energy_eV": 7.29, "bare_electron_affinity_eV": 3.15}, "film": {"formula": "SrZnF4", "space_group": "I4_1/a", "lattice_lengths_A": [5.427, 5.427, 11.55], "face": "(112)", "cells_in_the_ending": 1, "outer_planes_before_relaxing": "F, F₂ at 0.5 Å, Sr₂Zn₂F at 1.2 Å, F at 1.6 Å", "on_the_relaxed_bare_face": "each element's outermost atom lies at a depth of 0.0 Å for F, 1.3 Å for Sr and 1.4 Å for Zn", "note": "The lattice lengths are the unstrained crystal's, and the bare levels the strained film's.", "hse06_gap_eV": 7.66, "r2scan_rvv10_gap_without_spin_orbit_coupling_eV": 5.89, "spin_orbit_coupling_included": true, "bare_ionisation_energy_eV": 10.0, "bare_electron_affinity_eV": 2.34}, "fit": "2 cells of SrZnF₄(112) on 3 of PbCl₂(001), with [1-10] along [100], in 102.7 Å² and 216 atoms; the film is strained by −1.4% and −2.1% in the plane and +2.1% along its normal", "values": {"valence_offset_eV": -2.6, "conduction_offset_eV": 0.92, "work_of_separation_J_per_m2": 0.55, "shortest_distance_across_A": 2.48, "interface_dipole_eV": 0.11, "alignment": "straddling (type I), with the lower conduction edge in PbCl₂ and the higher valence edge in PbCl₂"}, "standard_errors": {}, "definitions": {"valence_offset_eV": "The film's valence edge less the substrate's.", "conduction_offset_eV": "The film's conduction edge less the substrate's.", "work_of_separation_J_per_m2": "The energy to part the interface into two relaxed slabs, with the film still strained.", "shortest_distance_across_A": "The shortest distance between an atom of the substrate and one of the film.", "interface_dipole_eV": "How far joining raises the film's levels against the substrate's, from where a common vacuum level puts them."}, "search": ["the learned potential PET-MAD, with D3's dispersion, relaxed 32 placings, and has a work of separation of 0.54 J/m² for this one", "PbCl₂ ends, before relaxing and in one cell of its face, in Cl, PbCl at 0.7 Å, PbCl at 2.2 Å, Cl at 2.9 Å", "SrZnF₄ ends, before relaxing and in one cell of its face, in F, F₂ at 0.5 Å, Sr₂Zn₂F at 1.2 Å, F at 1.6 Å"], "other_endings": [], "bonding": "shortest distance across 2.48 Å (F–Pb, the film's atom first); contacts within 1.17 times their covalent radii and 0.7 Å of both atoms' shortest: Sr–Cl 4.9 per nm² at 2.90–3.23 Å", "structure": {"cell_A": [[0.0, 7.567, 0.0], [-13.572, 0.0, 0.0], [0.0, 0.0, 50.4]], "symbols": "Cl Pb Cl Cl Pb Cl Cl Pb Cl Cl Pb Cl Cl Pb Cl Cl Pb Cl Cl Pb Cl Cl Pb Cl Cl Pb Cl Cl Pb Cl Cl Pb Cl Cl Pb Cl Cl Pb Cl Cl Pb Cl Cl Pb Cl Cl Pb Cl Cl Pb Cl Cl Pb Cl Cl Pb Cl Cl Pb Cl Cl Pb Cl Cl Pb Cl Cl Pb Cl Cl Pb Cl F F F F Sr Sr Zn Zn F F F F F F F F Sr Sr Zn Zn F F F F F F F F Sr Sr Zn Zn F F F F F F F F Sr Sr Zn Zn F F F F F F F F Sr Sr Zn Zn F F F F F F F F Sr Sr Zn Zn F F F F F F F F Sr Sr Zn Zn F F F F F F F F Sr Sr Zn Zn F F F F F F F F Sr Sr Zn Zn F F F F F F F F Sr Sr Zn Zn F F F F F F F F Sr Sr Zn Zn F F F F F F F F Sr Sr Zn Zn F F F F", "substrate_atoms": 72, "positions_from_the_learned_potential_A": [[-5.66, 7.47, 7.02], [-7.92, 5.75, 7.78], [-7.92, 2.6, 7.67], [-5.66, 4.73, 9.21], [-5.65, 1.76, 9.21], [-7.92, 7.31, 10.0], [-7.92, 3.64, 11.61], [-5.66, 5.58, 12.19], [-5.66, 1.08, 12.39], [-7.92, 6.49, 13.74], [-7.92, 1.98, 13.94], [-5.66, 3.95, 14.53], [-5.66, 0.16, 16.12], [-7.92, 5.77, 16.72], [-7.92, 2.71, 16.91], [-5.66, 4.86, 18.27], [-5.66, 1.8, 18.47], [-7.92, 7.42, 19.02], [-7.86, 3.46, 20.62], [-5.71, 5.38, 21.34], [-5.59, 0.87, 21.38], [-7.99, 6.25, 22.86], [-7.8, 1.56, 22.86], [-5.79, 3.75, 23.8], [-1.13, 7.47, 7.02], [-3.4, 5.75, 7.78], [-3.39, 2.6, 7.67], [-1.13, 4.73, 9.21], [-1.13, 1.76, 9.21], [-3.39, 7.31, 10.0], [-3.39, 3.64, 11.61], [-1.13, 5.58, 12.19], [-1.13, 1.08, 12.39], [-3.39, 6.49, 13.74], [-3.39, 1.98, 13.94], [-1.13, 3.95, 14.53], [-1.13, 0.16, 16.12], [-3.39, 5.77, 16.72], [-3.39, 2.71, 16.91], [-1.13, 4.86, 18.27], [-1.13, 1.8, 18.47], [-3.37, 7.4, 19.03], [-3.41, 3.62, 20.63], [-1.2, 5.5, 21.16], [-1.08, 0.92, 21.36], [-3.48, 6.39, 23.1], [-3.17, 1.7, 23.08], [-1.25, 3.85, 23.38], [-10.18, 7.47, 7.02], [-12.44, 5.75, 7.78], [-12.44, 2.6, 7.67], [-10.18, 4.73, 9.21], [-10.18, 1.76, 9.21], [-12.44, 7.31, 10.0], [-12.44, 3.64, 11.61], [-10.18, 5.58, 12.19], [-10.18, 1.08, 12.39], [-12.44, 6.49, 13.74], [-12.44, 1.98, 13.94], [-10.18, 3.95, 14.53], [-10.18, 0.16, 16.12], [-12.44, 5.77, 16.72], [-12.44, 2.71, 16.91], [-10.18, 4.86, 18.27], [-10.18, 1.8, 18.47], [-12.46, 7.4, 19.01], [-12.53, 3.66, 20.7], [-10.3, 5.48, 21.4], [-10.26, 0.88, 21.44], [-12.4, 6.32, 23.32], [-12.55, 1.85, 23.28], [-9.96, 3.68, 23.68], [-8.51, 0.52, 43.38], [-11.69, 6.11, 43.22], [-9.22, 4.11, 43.26], [-11.87, 2.9, 42.86], [-0.71, 2.7, 42.41], [-10.85, 0.66, 42.43], [-0.83, 6.67, 42.27], [-10.88, 4.58, 42.45], [-13.19, 0.52, 41.87], [-9.4, 6.49, 41.51], [-0.19, 4.98, 41.66], [-9.49, 2.21, 41.12], [-11.06, 4.66, 40.51], [-0.11, 2.41, 40.03], [-11.3, 0.53, 39.93], [-0.49, 6.81, 39.49], [-9.7, 6.41, 39.13], [-13.11, 4.58, 39.18], [-9.75, 2.61, 39.26], [-13.03, 0.84, 39.14], [-8.72, 4.2, 38.9], [-11.4, 2.96, 38.35], [-9.06, 1.08, 38.3], [-11.74, 6.15, 37.85], [-13.16, 1.08, 37.22], [-9.06, 6.14, 36.76], [-13.5, 4.27, 36.72], [-9.37, 2.97, 36.19], [-11.78, 2.68, 35.91], [-8.41, 0.76, 35.9], [-11.8, 6.42, 35.95], [-8.4, 4.59, 35.85], [-10.82, 0.47, 35.61], [-13.48, 6.75, 35.08], [-11.14, 4.87, 35.04], [-0.25, 2.36, 34.59], [-8.45, 4.87, 33.96], [-11.13, 2.36, 33.5], [-8.79, 0.49, 33.46], [-11.45, 6.76, 32.93], [-0.29, 6.46, 32.65], [-10.49, 4.55, 32.63], [-0.3, 2.64, 32.69], [-10.47, 0.8, 32.59], [-12.9, 4.25, 32.35], [-8.77, 2.96, 31.82], [-13.22, 1.08, 31.78], [-9.11, 6.15, 31.32], [-10.53, 1.08, 30.7], [-13.19, 6.12, 30.26], [-10.8, 4.4, 30.12], [-13.52, 2.98, 29.7], [-9.18, 2.73, 29.36], [-12.58, 0.72, 29.37], [-9.12, 6.43, 29.44], [-12.54, 4.57, 29.31], [-8.22, 0.54, 29.08], [-10.73, 6.87, 28.48], [-8.3, 4.95, 28.48], [-11.3, 2.39, 28.14], [-12.7, 5.14, 27.49], [-8.97, 2.13, 26.71], [-13.01, 0.36, 26.91], [-8.8, 6.77, 26.0], [-11.19, 6.53, 26.12], [-7.9, 4.5, 26.07], [-10.99, 2.66, 26.24], [-7.63, 0.75, 26.25], [-10.22, 4.41, 26.58], [-12.73, 3.13, 25.45], [-10.94, 1.11, 25.06], [-1.07, 1.05, 24.41], [-1.72, 0.52, 43.38], [-4.91, 6.11, 43.22], [-2.43, 4.11, 43.26], [-5.09, 2.9, 42.86], [-7.5, 2.7, 42.41], [-4.06, 0.66, 42.43], [-7.62, 6.67, 42.27], [-4.09, 4.58, 42.45], [-6.4, 0.52, 41.87], [-2.61, 6.49, 41.51], [-6.97, 4.98, 41.66], [-2.71, 2.21, 41.12], [-4.27, 4.66, 40.51], [-6.9, 2.41, 40.03], [-4.51, 0.53, 39.93], [-7.28, 6.81, 39.49], [-2.91, 6.41, 39.13], [-6.32, 4.58, 39.18], [-2.97, 2.61, 39.26], [-6.24, 0.84, 39.14], [-1.93, 4.2, 38.9], [-4.61, 2.96, 38.35], [-2.28, 1.08, 38.3], [-4.96, 6.15, 37.85], [-6.37, 1.08, 37.22], [-2.27, 6.14, 36.76], [-6.71, 4.27, 36.72], [-2.58, 2.97, 36.19], [-5.0, 2.68, 35.91], [-1.62, 0.76, 35.9], [-5.01, 6.42, 35.95], [-1.61, 4.59, 35.85], [-4.04, 0.47, 35.61], [-6.69, 6.75, 35.08], [-4.36, 4.87, 35.04], [-7.04, 2.36, 34.59], [-1.67, 4.87, 33.96], [-4.35, 2.36, 33.5], [-2.0, 0.49, 33.46], [-4.66, 6.76, 32.93], [-7.08, 6.46, 32.65], [-3.7, 4.55, 32.63], [-7.09, 2.64, 32.69], [-3.69, 0.8, 32.59], [-6.11, 4.25, 32.35], [-1.98, 2.96, 31.82], [-6.43, 1.08, 31.78], [-2.33, 6.15, 31.32], [-3.74, 1.08, 30.7], [-6.46, 6.14, 30.22], [-4.1, 4.35, 30.13], [-6.74, 3.02, 29.52], [-2.37, 2.71, 29.44], [-5.78, 0.78, 29.41], [-2.47, 6.42, 29.44], [-5.78, 4.67, 29.2], [-1.46, 0.44, 28.97], [-4.11, 6.69, 28.5], [-1.72, 4.9, 28.54], [-4.32, 2.26, 28.11], [-5.7, 4.71, 27.23], [-1.6, 2.48, 27.12], [-6.39, 7.3, 27.31], [-2.1, 6.73, 26.34], [-4.5, 6.62, 25.99], [-1.05, 4.57, 26.19], [-4.64, 2.93, 26.33], [-1.21, 0.84, 26.32], [-3.46, 4.35, 25.85], [-6.52, 2.44, 26.4], [-3.73, 1.37, 25.49], [-6.43, 0.35, 24.71]], "relaxed_positions_A": [[-5.66, 7.47, 7.02], [-7.92, 5.75, 7.78], [-7.92, 2.6, 7.67], [-5.66, 4.73, 9.21], [-5.65, 1.76, 9.21], [-7.92, 7.31, 10.0], [-7.92, 3.64, 11.61], [-5.66, 5.58, 12.19], [-5.66, 1.08, 12.39], [-7.92, 6.49, 13.74], [-7.92, 1.98, 13.94], [-5.66, 3.95, 14.53], [-5.66, 0.16, 16.12], [-7.92, 5.77, 16.72], [-7.92, 2.71, 16.91], [-5.66, 4.86, 18.27], [-5.66, 1.8, 18.47], [-7.91, 7.41, 19.03], [-7.86, 3.51, 20.66], [-5.67, 5.44, 21.24], [-5.61, 0.92, 21.39], [-7.95, 6.27, 22.86], [-7.8, 1.56, 22.89], [-5.78, 3.75, 23.96], [-1.13, 7.47, 7.02], [-3.4, 5.75, 7.78], [-3.39, 2.6, 7.67], [-1.13, 4.73, 9.21], [-1.13, 1.76, 9.21], [-3.39, 7.31, 10.0], [-3.39, 3.64, 11.61], [-1.13, 5.58, 12.19], [-1.13, 1.08, 12.39], [-3.39, 6.49, 13.74], [-3.39, 1.98, 13.94], [-1.13, 3.95, 14.53], [-1.13, 0.16, 16.12], [-3.39, 5.77, 16.72], [-3.39, 2.71, 16.91], [-1.13, 4.86, 18.27], [-1.13, 1.8, 18.47], [-3.39, 7.39, 19.04], [-3.43, 3.64, 20.62], [-1.16, 5.54, 21.14], [-1.09, 0.95, 21.33], [-3.48, 6.41, 23.05], [-3.17, 1.72, 23.07], [-1.26, 3.86, 23.33], [-10.18, 7.47, 7.02], [-12.44, 5.75, 7.78], [-12.44, 2.6, 7.67], [-10.18, 4.73, 9.21], [-10.18, 1.76, 9.21], [-12.44, 7.31, 10.0], [-12.44, 3.64, 11.61], [-10.18, 5.58, 12.19], [-10.18, 1.08, 12.39], [-12.44, 6.49, 13.74], [-12.44, 1.98, 13.94], [-10.18, 3.95, 14.53], [-10.18, 0.16, 16.12], [-12.44, 5.77, 16.72], [-12.44, 2.71, 16.91], [-10.18, 4.86, 18.27], [-10.18, 1.8, 18.47], [-12.45, 7.4, 19.02], [-12.49, 3.68, 20.68], [-10.26, 5.49, 21.37], [-10.25, 0.9, 21.44], [-12.45, 6.35, 23.26], [-12.55, 1.87, 23.25], [-9.97, 3.75, 23.73], [-8.5, 0.55, 43.29], [-11.69, 6.13, 43.13], [-9.21, 4.13, 43.16], [-11.87, 2.93, 42.77], [-0.7, 2.72, 42.32], [-10.84, 0.68, 42.34], [-0.83, 6.69, 42.18], [-10.87, 4.6, 42.36], [-13.18, 0.54, 41.78], [-9.39, 6.51, 41.42], [-0.18, 5.01, 41.56], [-9.49, 2.23, 41.02], [-11.05, 4.69, 40.42], [-0.11, 2.43, 39.94], [-11.29, 0.56, 39.84], [-0.49, 6.84, 39.4], [-9.69, 6.44, 39.03], [-13.1, 4.6, 39.09], [-9.75, 2.63, 39.17], [-13.02, 0.86, 39.05], [-8.71, 4.22, 38.81], [-11.39, 2.99, 38.25], [-9.06, 1.11, 38.21], [-11.74, 6.17, 37.76], [-13.15, 1.11, 37.13], [-9.05, 6.17, 36.67], [-13.49, 4.29, 36.63], [-9.36, 3.0, 36.1], [-11.78, 2.7, 35.82], [-8.4, 0.79, 35.8], [-11.79, 6.45, 35.86], [-8.39, 4.61, 35.76], [-10.82, 0.49, 35.52], [-13.47, 6.77, 34.99], [-11.14, 4.89, 34.95], [-0.24, 2.39, 34.49], [-8.45, 4.89, 33.87], [-11.13, 2.38, 33.41], [-8.78, 0.51, 33.36], [-11.44, 6.78, 32.83], [-0.28, 6.49, 32.55], [-10.48, 4.57, 32.54], [-0.3, 2.66, 32.6], [-10.47, 0.83, 32.5], [-12.89, 4.28, 32.26], [-8.76, 2.99, 31.73], [-13.21, 1.11, 31.68], [-9.11, 6.17, 31.23], [-10.52, 1.11, 30.6], [-13.16, 6.15, 30.19], [-10.8, 4.4, 30.05], [-13.5, 2.99, 29.66], [-9.19, 2.76, 29.27], [-12.58, 0.74, 29.27], [-9.11, 6.47, 29.35], [-12.55, 4.58, 29.25], [-8.22, 0.58, 28.94], [-10.72, 6.89, 28.4], [-8.24, 4.97, 28.48], [-11.3, 2.38, 28.05], [-12.68, 5.14, 27.43], [-8.98, 2.15, 26.6], [-13.02, 0.31, 26.82], [-8.8, 6.77, 25.95], [-11.19, 6.5, 26.03], [-7.88, 4.5, 26.07], [-10.96, 2.69, 26.16], [-7.64, 0.73, 26.27], [-10.18, 4.42, 26.66], [-12.69, 3.19, 25.38], [-10.96, 1.11, 25.0], [-1.09, 1.08, 24.37], [-1.71, 0.55, 43.29], [-4.9, 6.13, 43.13], [-2.43, 4.13, 43.16], [-5.08, 2.93, 42.77], [-7.49, 2.72, 42.32], [-4.06, 0.68, 42.34], [-7.61, 6.69, 42.18], [-4.08, 4.6, 42.36], [-6.39, 0.54, 41.78], [-2.6, 6.51, 41.42], [-6.97, 5.01, 41.56], [-2.7, 2.23, 41.02], [-4.27, 4.69, 40.42], [-6.89, 2.43, 39.94], [-4.51, 0.56, 39.84], [-7.27, 6.84, 39.4], [-2.91, 6.44, 39.03], [-6.31, 4.6, 39.09], [-2.96, 2.63, 39.17], [-6.24, 0.86, 39.05], [-1.93, 4.22, 38.81], [-4.61, 2.99, 38.25], [-2.27, 1.11, 38.21], [-4.95, 6.17, 37.76], [-6.37, 1.11, 37.13], [-2.26, 6.17, 36.67], [-6.71, 4.29, 36.63], [-2.58, 3.0, 36.1], [-4.99, 2.7, 35.82], [-1.62, 0.79, 35.8], [-5.0, 6.45, 35.86], [-1.6, 4.61, 35.76], [-4.03, 0.49, 35.52], [-6.69, 6.77, 34.99], [-4.35, 4.89, 34.95], [-7.03, 2.39, 34.49], [-1.66, 4.89, 33.87], [-4.34, 2.38, 33.41], [-2.0, 0.51, 33.36], [-4.66, 6.78, 32.83], [-7.07, 6.49, 32.55], [-3.69, 4.57, 32.54], [-7.08, 2.66, 32.6], [-3.68, 0.83, 32.5], [-6.11, 4.28, 32.26], [-1.98, 2.99, 31.73], [-6.43, 1.11, 31.68], [-2.32, 6.17, 31.23], [-3.74, 1.11, 30.6], [-6.41, 6.2, 30.17], [-4.09, 4.37, 30.05], [-6.74, 3.05, 29.56], [-2.35, 2.74, 29.36], [-5.77, 0.83, 29.29], [-2.47, 6.44, 29.35], [-5.8, 4.69, 29.16], [-1.45, 0.46, 28.9], [-4.1, 6.73, 28.41], [-1.66, 4.92, 28.5], [-4.27, 2.27, 28.03], [-5.66, 4.69, 27.2], [-1.5, 2.5, 27.08], [-6.42, 7.17, 27.25], [-2.12, 6.73, 26.3], [-4.5, 6.59, 25.92], [-1.03, 4.59, 26.12], [-4.68, 2.93, 26.24], [-1.23, 0.83, 26.28], [-3.42, 4.33, 25.85], [-6.53, 2.37, 26.64], [-3.73, 1.36, 25.47], [-6.45, 0.46, 24.71]], "largest_force_eV_per_A": 0.069}, "notes_on_the_results": {"warnings": ["The joined cell has rearranged, moving an atom of F in SrZnF₄ by 2.9 Å, and another search could end elsewhere.", "The comparison with measurements had no search of the whole zone, and took every spin–orbit shift from r²SCAN, so it doesn't test how the edges of PbCl₂ are found here."]}, "run_times": ["structure search with the learned potential PET-MAD and D3 (216 atoms): 683 s on 16 vCPUs (AMD EPYC).", "r²SCAN+rVV10 potentials and edges of a bulk crystal in our DFT code, 2 runs (12 atoms): 6 to 11 s each on 16 vCPUs (AMD EPYC, Intel Xeon).", "HSE06 band edges of a bulk crystal in our DFT code, 2 runs (12 atoms): 9 to 19 s each on 16 vCPUs (AMD EPYC).", "r²SCAN+rVV10 relaxation of a slab in our DFT code, 3 runs (72 to 216 atoms): 56 to 965 s each on 16 vCPUs (Intel Xeon).", "r²SCAN+rVV10 single point of a slab in our DFT code, 3 runs (72 to 216 atoms): 42 to 331 s each on 16 vCPUs (Intel Xeon).", "HSE06 band edges of PbCl₂, at listed points and over the zone, in our DFT code (12 atoms): 16 s on 16 vCPUs (AMD EPYC).", "HSE06 band edges of PbCl₂ over the zone, without and with spin–orbit coupling, each started from r²SCAN, in our DFT code (12 atoms): 79 s on 16 vCPUs (Intel Xeon).", "HSE06 band edges of SrZnF₄, at listed points and over the zone, in our DFT code (12 atoms): 18 s on 16 vCPUs (AMD EPYC)."]}